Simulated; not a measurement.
{"formula": "YHfGe", "space_group": "I4/mmm", "property": "orbital make-up of the electronic states", "method": {"name": "r²SCAN, with Löwdin's projections of the states", "program": "our DFT code", "known_error": "In our tests on 61 crystals, our DFT code and VASP agreed within 0.05 eV on a centre and 1 point on a share nine times in ten, but another choice of orbitals often changes a share by 10 to 60% of itself, and typically moves a centre by 0.1 eV, or by 0.3 for an early metal's d and 0.7 for a metal's p."}, "notes": ["Our DFT code projects the states on free atoms' orbitals, made orthogonal by Löwdin's method, and our own script averages over energy, so counts and shares are approximate.", "A shell's centre is the mean energy of the middle 80% of its filled states, over all its element's atoms, and its marks are the means around their 10% and 90% points. Its count includes its share of the bonds, so a formally empty shell has one too.", "Energies are from the Fermi level, and states are counted down to −17 eV. A shell may have gaps between its marks, so its centre is a mean and needn't be a level. Weight in a distant band can pull a mark far out, and the centre too.", "Densities of states are of both spins, and are converged to about 5%, except beside narrow peaks and in dips. Those at the Fermi level are averaged over about 0.1 eV, so beside a steep edge they take in its tail.", "The rest of the states lies in shells that aren't named, such as most elements' outer s, or in no orbital, as between the atoms. Most metals' empty p shells aren't projected on, so their neighbours' counts and shares take in part of that weight.", "The d shell of Y is wide enough to take in part of the neighbours' states, so its weight in the filled states and at the Fermi level can be too high.", "These states are calculated without spin–orbit coupling, which would split Hf 5d.", "The remaining notes are on the crystal's structure and ground state.", "r²SCAN can give a metal moments that are too large, or that the real one lacks, and can choose the wrong order."], "caution": "The crystal's structure or ground state is in some doubt; see the notes after the results.", "structure": {"cell": {"a": 4.161, "c": 15.794}, "sites": [["Y", "4e", 0, 0, 0.1771], ["Hf", "4c", 0, 0.5, 0], ["Ge", "4e", 0, 0, 0.3736]], "relaxed_in": "r²SCAN", "starting_structure": "a guess, made by putting other elements into a structure that a learned potential had relaxed, and scaling its cell"}, "values": {"filled_shells": {"Y 4d": {"electrons_per_atom": 2.0, "centre_eV": -1.84, "lower_mark_eV": -6.1, "upper_mark_eV": -0.3}, "Hf 5d": {"electrons_per_atom": 3.0, "centre_eV": -1.85, "lower_mark_eV": -5.3, "upper_mark_eV": -0.3}, "Ge 4s": {"electrons_per_atom": 1.3, "centre_eV": -8.72, "lower_mark_eV": -9.4, "upper_mark_eV": -6.6}, "Ge 4p": {"electrons_per_atom": 3.2, "centre_eV": -2.49, "lower_mark_eV": -4.2, "upper_mark_eV": -1.2}}, "states_at_the_fermi_level_per_eV_per_atom": 0.66, "mean_states_per_eV_per_atom_in_ranges_from_the_fermi_level": {"−1.5 to 0 eV": 0.63, "−0.3 to 0 eV": 0.64, "0 to 0.3 eV": 0.81, "0 to 1.5 eV": 0.61}, "shares_at_the_fermi_level_percent": {"Hf 5d": 54, "Y 4d": 32, "Ge 4p": 9, "the rest": 6}, "states_at_the_fermi_level_per_eV_per_atom_of_its_element": {"Y 4d": 0.63, "Hf 5d": 1.06, "Ge 4s": 0.007, "Ge 4p": 0.17}}, "ground_state": {"method": "r²SCAN", "program": "our DFT code", "energy_above_hull_meV_per_atom": 56, "magnetic_order": "ferromagnetic"}, "notes_on_the_results": {"notes": ["Within 1.5 eV of the Fermi level the density of states, per eV and atom and averaged over about 0.1 eV, is highest (0.86) at +0.20 eV. Within 1.5 eV of the Fermi level it is lowest (0.39) at −1.10 eV.", "The remaining notes are on the crystal's structure and ground state.", "Another structure of this formula, one built by analogy with a form of YTiGe, in space group P4/nmm, lies 22 meV per atom below the crystal."]}, "run_times": {"this_property": ["Our DFT code, r²SCAN single point with density of states (6 atoms, 9×9×9 k-mesh, 16×16×16 k-mesh for the density of states, spin-polarised): 56 s on 16 vCPUs (Intel Xeon)."]}}